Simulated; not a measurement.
{"series": "Adsorption of Hacac on amorphous HfO₂", "what_changes": "how the surface is ended", "about": "These values are gathered from the members' own records, and the series may have further members that aren't given here. A pair of members is compared in the methods that have both. The methods disagree on it if two put it in opposite orders, each by more than any stated margin, and it's otherwise too close to tell if one is within that margin. Signs are counted likewise. A percentage is null where the mean size is within the margin. Agreement between methods doesn't show that they're right.", "quantities": [{"quantity": "adsorption energy, in eV", "methods_and_checks": ["Plane-wave PAW DFT, with one adsorbate in a periodic slab's cell. A learned potential proposed the poses, r²SCAN+rVV10 relaxed the best, and the other functionals took its lowest structure, which they relaxed again on metals and left as it was elsewhere, so another form may be lower in them. Each value is for the lowest structure found in which the adsorbate stays whole, counted from the clean slab and the free adsorbate, and is negative for binding. A member that reacted in every start, or in effect in its lowest structure, is missing. Reactions weren't searched for and no barrier was calculated, so a member with no remark on a lower product may be only metastable too. Members can also differ in their cell, as each one's coverage shows, and unlike surfaces in their slab's thickness and in how fully they're ended."], "members": [{"member": "bare amorphous HfO₂", "note": "0.8 per nm²; O bonded to the surface's Hf at 2.03 Å; the search also met a lower product of a reaction, at -3.16 eV in r²SCAN+rVV10; its class is unchecked against measurements", "r²SCAN+rVV10": -2.39, "rev-vdW-DF2": -1.97, "RPBE-D3": -1.62, "HSE06-D3": -2.49, "ωB97M-V": -2.64}, {"member": "amorphous HfO₂ with 6.7 F per nm²", "note": "0.8 per nm²; O bonded to the surface's Hf at 2.29 Å, reaching below the outermost atoms; counted from a metastable form of the clean slab; its class is unchecked against measurements", "r²SCAN+rVV10": -1.71, "rev-vdW-DF2": -1.43, "RPBE-D3": -1.34, "HSE06-D3": -1.72, "ωB97M-V": -1.81}, {"member": "amorphous HfO₂ with 6.7 OH per nm²", "note": "0.8 per nm²; O bonded to the surface's Hf at 2.37 Å, reaching below the outermost atoms; its class is unchecked against measurements", "r²SCAN+rVV10": -1.41, "rev-vdW-DF2": -1.16, "RPBE-D3": -1.2, "HSE06-D3": -1.46, "ωB97M-V": -1.53}], "agreement": {"margin": 0.05, "all methods": {"on_each_member's_sign": {"agree": 3, "disagree": 0}, "on_each_pair's_order": {"agree": 3, "disagree": 0}}, "rev-vdW-DF2 against r²SCAN+rVV10": {"on_each_member's_sign": {"agree": 3, "disagree": 0}, "on_each_pair's_order": {"agree": 3, "disagree": 0}, "mean_difference": 0.317, "mean_absolute_difference_as_percent_of_the_mean_size": 17.2, "mean_absolute_difference_in_changes_between_members_as_percent_of_their_mean_size": 17.3}, "RPBE-D3 against r²SCAN+rVV10": {"on_each_member's_sign": {"agree": 3, "disagree": 0}, "on_each_pair's_order": {"agree": 3, "disagree": 0}, "mean_difference": 0.45, "mean_absolute_difference_as_percent_of_the_mean_size": 24.5, "mean_absolute_difference_in_changes_between_members_as_percent_of_their_mean_size": 57.1}, "HSE06-D3 against r²SCAN+rVV10": {"on_each_member's_sign": {"agree": 3, "disagree": 0}, "on_each_pair's_order": {"agree": 3, "disagree": 0}, "mean_difference": -0.0533, "mean_absolute_difference_as_percent_of_the_mean_size": 2.9, "mean_absolute_difference_in_changes_between_members_as_percent_of_their_mean_size": 9.2}, "ωB97M-V against r²SCAN+rVV10": {"on_each_member's_sign": {"agree": 3, "disagree": 0}, "on_each_pair's_order": {"agree": 3, "disagree": 0}, "mean_difference": -0.157, "mean_absolute_difference_as_percent_of_the_mean_size": 8.5, "mean_absolute_difference_in_changes_between_members_as_percent_of_their_mean_size": 15.3}}}]}